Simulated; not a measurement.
{"material": "amorphous Si₈₂Mg₁₈ oxynitride with 38% N", "family": "silicate, aluminate and oxynitride glasses", "design": {"Al": 0, "Mg": 18, "Sr": 0, "La": 0, "Y": 0, "Sc": 0, "Ta": 0, "Ti": 0, "nitrogen": 38}, "nominal_atomic_percent": {"Si": 32.42, "Mg": 7.12, "O": 37.49, "N": 22.98}, "method": "One small cell of this glass, which a learned potential quenched from the melt. r²SCAN in the DFT code relaxed the atoms without spin, in a cell whose volume the potential had set, and HSE06 was run on the result. A gap lies between a cell's highest filled and lowest empty levels at Γ, so tail and defect states count. The formation energy is from the elements' crystals and O₂ and N₂ molecules, with no correction. The quench is many orders of magnitude faster than any real melt's, and the glass has no hydrogen or pores, so a deposited film may be denser or lighter. This composition may crystallise, unmix or lose nitrogen when it is really melted.", "check_against_measurements": "None of these values has been checked against measurements.", "atoms_in_the_cell": {"Mg": 5, "N": 18, "O": 30, "Si": 26}, "shows_crystalline_order": false, "formation_energy_ev_per_atom": -2.12, "r2scan_gap_ev": 3.751, "hse06_gap_ev": 4.689, "relaxation": {"converged": true, "steps": 13, "energy_change_ev": -0.234, "largest_force_left_ev_per_angstrom": 0.041}, "structure_from_the_learned_potential": {"cubic_cell_side_angstrom": 9.975, "positions_angstrom": {"Mg": [[6.612, 1.477, 8.556], [1.115, 8.737, 8.07], [3.493, 9.805, 6.844], [5.79, 4.224, 3.954], [0.76, 1.402, 7.337]], "N": [[6.851, 7.105, 8.38], [4.311, 5.81, 7.316], [6.86, 9.675, 9.796], [8.593, 5.956, 6.055], [4.545, 7.919, 9.725], [8.463, 2.254, 9.352], [4.703, 2.708, 3.136], [5.45, 9.557, 7.518], [4.164, 9.952, 2.264], [3.178, 3.795, 8.441], [9.019, 0.531, 1.541], [4.09, 2.067, 0.387], [2.244, 6.185, 9.434], [1.566, 5.567, 6.71], [3.04, 8.724, 4.379], [7.136, 5.742, 3.574], [2.871, 7.869, 7.282], [2.858, 7.318, 1.949]], "O": [[3.385, 1.243, 4.873], [7.511, 8.49, 6.117], [7.318, 8.501, 2.354], [5.656, 3.071, 7.7], [1.235, 9.848, 6.19], [2.592, 1.042, 8.098], [0.74, 9.914, 3.569], [9.618, 7.516, 7.516], [0.003, 0.172, 8.748], [1.206, 5.098, 2.001], [7.994, 4.85, 8.759], [6.482, 1.195, 1.924], [6.948, 6.339, 0.993], [7.201, 1.177, 6.334], [5.543, 9.769, 4.768], [4.268, 3.718, 5.593], [8.826, 1.449, 4.379], [5.148, 7.278, 3.031], [2.174, 3.554, 4.061], [0.705, 7.543, 5.019], [3.54, 4.639, 1.189], [5.546, 4.66, 9.692], [9.744, 4.658, 4.119], [3.368, 6.206, 4.687], [2.556, 9.586, 0.228], [0.326, 2.565, 2.629], [1.207, 1.818, 0.253], [9.192, 2.809, 6.81], [0.477, 4.076, 8.655], [7.458, 3.626, 5.014]], "Si": [[1.371, 9.039, 4.79], [3.614, 8.678, 1.092], [9.701, 1.099, 3.013], [8.923, 3.547, 8.454], [5.974, 8.606, 8.882], [4.887, 1.55, 1.89], [7.969, 7.242, 7.077], [2.64, 1.204, 9.718], [3.575, 2.811, 4.368], [4.473, 4.037, 7.253], [6.795, 5.718, 9.47], [3.619, 6.989, 8.572], [8.258, 5.116, 4.614], [0.892, 3.98, 3.152], [6.407, 9.692, 6.158], [0.234, 6.535, 6.235], [4.152, 3.775, 9.909], [9.614, 1.179, 0.016], [2.418, 5.83, 1.162], [3.592, 7.321, 3.519], [8.167, 2.263, 5.602], [3.058, 6.425, 6.293], [6.693, 6.971, 2.5], [1.824, 4.875, 8.311], [4.113, 0.005, 3.996], [7.387, 9.871, 1.394]]}}, "structure_relaxed_by_dft": {"cubic_cell_side_angstrom": 9.975, "positions_angstrom": {"Mg": [[6.552, 1.474, 8.561], [1.116, 8.397, 8.594], [3.382, 9.814, 6.911], [6.298, 3.936, 3.329], [0.684, 1.189, 7.395]], "N": [[6.818, 7.106, 8.349], [4.267, 5.801, 7.342], [6.824, 9.681, 9.802], [8.589, 6.025, 6.02], [4.548, 7.916, 9.718], [8.505, 2.188, 9.317], [4.758, 2.736, 3.098], [5.423, 9.583, 7.507], [4.239, 9.934, 2.24], [3.099, 3.839, 8.497], [9.008, 0.521, 1.564], [4.08, 2.074, 0.393], [2.155, 6.279, 9.448], [1.537, 5.582, 6.726], [3.105, 8.71, 4.379], [7.306, 5.712, 3.422], [2.833, 7.878, 7.332], [2.885, 7.32, 1.96]], "O": [[3.415, 1.26, 4.747], [7.537, 8.552, 6.149], [7.266, 8.541, 2.362], [5.56, 3.045, 7.773], [1.347, 9.952, 6.087], [2.557, 1.129, 8.122], [0.795, 9.909, 3.503], [9.608, 7.513, 7.544], [0.027, 0.006, 8.879], [1.127, 5.149, 1.991], [7.892, 4.778, 8.736], [6.514, 1.282, 1.883], [6.924, 6.382, 0.942], [7.185, 1.224, 6.333], [5.601, 9.797, 4.732], [4.088, 3.638, 5.701], [8.85, 1.401, 4.401], [5.194, 7.2, 3.084], [2.25, 3.598, 3.932], [0.735, 7.595, 5.048], [3.432, 4.633, 1.179], [5.476, 4.699, 9.747], [9.831, 4.684, 4.186], [3.313, 6.203, 4.71], [2.571, 9.59, 0.225], [0.302, 2.588, 2.657], [1.185, 1.811, 0.289], [9.181, 2.826, 6.82], [0.392, 4.181, 8.728], [7.539, 3.622, 4.92]], "Si": [[1.424, 9.075, 4.758], [3.641, 8.684, 1.088], [9.724, 1.094, 3.02], [8.906, 3.529, 8.472], [5.953, 8.623, 8.866], [4.894, 1.555, 1.866], [7.964, 7.274, 7.081], [2.621, 1.238, 9.726], [3.629, 2.858, 4.345], [4.385, 3.997, 7.281], [6.747, 5.718, 9.442], [3.622, 6.982, 8.576], [8.317, 5.144, 4.595], [0.907, 4.006, 3.15], [6.398, 9.727, 6.159], [0.234, 6.587, 6.248], [4.093, 3.786, 9.921], [9.628, 1.129, 0.044], [2.362, 5.861, 1.172], [3.633, 7.284, 3.541], [8.196, 2.267, 5.6], [3.028, 6.449, 6.318], [6.731, 6.986, 2.468], [1.758, 4.921, 8.332], [4.158, 9.971, 3.976], [7.373, 9.893, 1.388]]}}, "run_times": ["a learned potential's quench at 7 K/ps in LAMMPS, 4 melts to a run, 4 runs (399 to 402 atoms): 4,402 to 4,621 s each on 4 vCPUs (AMD EPYC).", "a learned potential's quench of 6 small cells in LAMMPS (78 atoms): 342 s on 4 vCPUs (AMD EPYC).", "r²SCAN relaxation, 6 runs (78 to 79 atoms): 23 to 65 s each on 16 vCPUs (AMD EPYC, Intel Xeon).", "r²SCAN single point, 6 runs (78 to 79 atoms): 5 to 9 s each on 16 vCPUs (AMD EPYC).", "HSE06 single point, 6 runs (78 to 79 atoms): 12 to 45 s each on 16 vCPUs (AMD EPYC, Intel Xeon)."]}